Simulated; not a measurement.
{"formula": "Sr3CaSb2O9", "space_group": "P2_1/c", "property": "Bader charges", "method": {"name": "r²SCAN, with Bader's analysis of the density", "program": "our DFT code", "known_error": "In our tests on over 100 crystals, our DFT code's and VASP's mean charges of an element differed by 0.01 e in the median, and by about 0.3 e at most, in perchlorates, where our DFT code's match a calculation with all the electrons."}, "notes": ["A Bader charge is not an oxidation state: in a salt it's usually smaller, and in an alloy it also counts how the atoms share the space.", "Our own script averages the atoms' charges, and gives any maximum of the density on a bond between two like atoms of a non-metal or metalloid to those atoms.", "The values leave out spin–orbit coupling.", "The remaining notes are on the crystal's structure and ground state.", "The gap in r²SCAN is typically 20 to 30% too narrow, by our tests."], "values": {"mean_charges_e": {"Sr": 1.63, "Ca": 1.57, "Sb": 3.01, "O": -1.39}, "mean_basin_volumes_Å3": {"Sr": 16.4, "Ca": 10.7, "Sb": 9.1, "O": 14.1}}, "structure": {"cell": {"a": 14.216, "b": 5.79, "c": 9.975, "beta": 90.1}, "sites": [["Sr", "4e", 0.0766, 0.0382, 0.333], ["Sr", "4e", 0.2526, 0.5309, 0.5054], ["Sr", "4e", 0.4186, 0.0306, 0.6668], ["Ca", "2a", 0, 0, 0], ["Ca", "2b", 0.5, 0, 0], ["Sb", "4e", 0.1679, 0.5046, 0.1713], ["Sb", "4e", 0.3314, 0.0053, 0.3378], ["O", "4e", 0.0695, 0.1945, 0.601], ["O", "4e", 0.0949, 0.7218, 0.6296], ["O", "4e", 0.1177, 0.0205, 0.8503], ["O", "4e", 0.2241, 0.5157, 0.9771], ["O", "4e", 0.2513, 0.2184, 0.2136], ["O", "4e", 0.2756, 0.7176, 0.2374], ["O", "4e", 0.3813, 0.2252, 0.9266], ["O", "4e", 0.4042, 0.7013, 0.95], ["O", "4e", 0.4291, 0.0158, 0.2023]], "relaxed_in": "r²SCAN", "starting_structure": "a guess, made by putting other elements into another crystal's structure, and relaxing or resizing it with learned potentials"}, "ground_state": {"method": "r²SCAN", "program": "our DFT code", "energy_above_hull_meV_per_atom": 0, "magnetic_order": "none"}, "run_times": {"this_property": ["Our DFT code, r²SCAN single point with Bader charges (60 atoms, 48 k-points): 48 s on 16 vCPUs (Intel Xeon)."]}}